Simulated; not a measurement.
{"property": "how strain changes a point defect's energies", "host": "3C-SiC", "formula": "SiC", "defect": "Cl on a site of C", "symbol": "Cl_C", "method": "Plane-wave PAW DFT, in a supercell of 256 sites with one k-point away from Γ, Gaussian smearing of 0.01 eV and no symmetry, at 0 K and without vibrations, dispersion or spin–orbit coupling. Each charge starts from its own lowest site, structure and spin, which a search of many sites, rebonded shapes and random moves had found in r²SCAN and HSE06, without strain and with an older build. HSE06 relaxed the atoms to 0.005 eV/Å without strain, and to 0.01 at each strain of the series. DD-r²SCAN and r²SCAN each moved the atoms again, without strain. Each method has its own lattice and elastic constants, and its cutoff's middle is 390 eV in HSE06, 450 eV in DD-r²SCAN and 450 eV in r²SCAN. DD-r²SCAN is a dielectric-dependent global hybrid on r²SCAN, whose 15.3% of exact exchange is the inverse of r²SCAN's optical permittivity. G₀W₀ gives only the slope of the host's gap, on r²SCAN's orbitals and lattice and among 6×6×6 k-points. Each relaxed cell was searched for lower electronic states, with an open shell's net spin held. A strained one starts from the unstrained structure and magnetic order, so another form may come lower under strain. Dipoles come from the stress less the perfect supercell's, averaged over the defect's own symmetry. Charged formation energies have Kumagai and Oba's correction, with r²SCAN's static permittivity and its slope in the strain. Their dipoles take the band edge's own slope, in place of the program's estimated offset.", "known_error": "Against measurements, and as a share of their mean size, HSE06 missed the volumes of 12 dopants in Si, Ge, GaAs and diamond by 20% on average, the pressure shifts of 16 levels in Si, Ge, GaAs and InP by 19%, and the traceless dipoles of 6 defects in Si and diamond by 26%, with every clear sign right. Most of those levels' shifts are largely the band's own. No other host was checked, and so no oxide or nitride.", "definitions": "Strain and stress are positive in tension. The conventional cell's a lies along x and its b in the plane of x and y, and tensors are listed as xx, yy, zz, yz, xz and xy. The elastic dipole is minus the formation energy's slope in the strain, with the atoms' chemical potentials fixed. The relaxation volume is that energy's slope in the pressure, where 1 Å³ is 6.24 meV/GPa. It's the crystal's change of volume at a fixed number of sites. An atom's listed neighbours are only its nearest, and may leave out bonds that are over about a tenth longer. A charged defect's values depend on where its electrons go, and have the Fermi level tied to the valence band's top unless they name the conduction band. Where a strain splits either edge, dipoles and slopes take its mean, while the series takes the highest valence state and the lowest conduction one. Under biaxial strain the crystal is a film on the named plane with a free face, and under uniaxial stress a bar along the named direction with free sides, both by linear elasticity.", "notes": [], "host_crystal": {"space_group": "F-43m", "a_b_c_Å": {"HSE06": [4.349, 4.349, 4.349], "DD-r²SCAN": [4.344, 4.344, 4.344], "r²SCAN": [4.357, 4.357, 4.357]}, "volume_per_atom_Å3": {"HSE06": 10.28, "DD-r²SCAN": 10.25, "r²SCAN": 10.34}, "bulk_modulus_GPa": {"HSE06": 232, "DD-r²SCAN": 235, "r²SCAN": 226}, "elastic_constants_in_HSE06_GPa": {"C11": 416, "C12": 140, "C44": 259}, "band_gap_eV": {"HSE06": 2.22, "DD-r²SCAN": 2.6, "r²SCAN": 1.72}, "gap_under_pressure_meV_per_GPa": {"HSE06": -2.6, "DD-r²SCAN": -1.9, "r²SCAN": -2.8, "G₀W₀": -0.7}, "dipole_to_add_per_unit_charge_for_the_conduction_band_in_HSE06_eV": [-0.6, -0.6, -0.6, 0.0, 0.0, 0.0]}, "states": [{"charge": 3, "net_spin_μB": 0, "structure_in_HSE06": {"point_group_within_0.04_Å": "-43m", "in_words": "One Cl has 4 Si at 2.29 Å, and lies on a site of C, which in the perfect crystal has 4 neighbours at a mean 1.88 Å. The host's other largest moves are Si by 0.40 Å, Si by 0.40 Å, Si by 0.40 Å and Si by 0.40 Å.", "nearest_atoms_Å": ["Cl 0.00 0.00 0.00", "Si 1.32 1.32 -1.32", "Si 1.32 -1.32 1.32", "Si -1.32 -1.32 -1.32", "Si -1.32 1.32 1.32"]}, "Bader_charges_and_volumes_in_HSE06": "Cl -0.93 e and 18.2 Å³; the perfect host's C -2.86 e and 16.3 Å³; the perfect host's Si +2.86 e and 4.3 Å³", "elastic_dipole_eV": {"HSE06": [15.1, 15.1, 15.1, 0.0, 0.0, 0.0], "DD-r²SCAN": [15.2, 15.2, 15.2, 0.0, 0.0, 0.0], "r²SCAN": [15.5, 15.5, 15.5, 0.0, 0.0, 0.0]}, "relaxation_volume_Å3": {"HSE06": 10.4, "DD-r²SCAN": 10.4, "r²SCAN": 10.9}, "relaxation_volume_with_the_Fermi_level_at_the_conduction_band_Å3": {"HSE06": 9.2, "DD-r²SCAN": 9.5, "r²SCAN": 9.6}, "slopes_of_the_formation_energy": {"meV_per_%_of_biaxial_strain": {"(0 0 1)": {"HSE06": -200, "DD-r²SCAN": -205, "r²SCAN": -209}}, "meV_per_%_of_strain_under_uniaxial_stress": {"[1 1 0]": {"HSE06": -106, "DD-r²SCAN": -109, "r²SCAN": -111}}}}, {"charge": 2, "net_spin_μB": 1, "structure_in_HSE06": {"point_group_within_0.04_Å": "-43m", "in_words": "One Cl has 4 Si at 2.31 Å, and lies on a site of C, which in the perfect crystal has 4 neighbours at a mean 1.88 Å. The host's other largest moves are Si by 0.43 Å, Si by 0.42 Å, Si by 0.42 Å and Si by 0.42 Å.", "nearest_atoms_Å": ["Cl 0.00 0.00 0.00", "Si -1.33 1.33 1.33", "Si -1.33 -1.33 -1.33", "Si 1.33 1.33 -1.33", "Si 1.33 -1.33 1.33"]}, "Bader_charges_and_volumes_in_HSE06": "Cl -0.91 e and 18.3 Å³", "elastic_dipole_eV": {"HSE06": [15.3, 15.3, 15.3, 0.0, 0.0, 0.0], "DD-r²SCAN": [15.5, 15.5, 15.5, 0.0, 0.0, 0.0], "r²SCAN": [15.6, 15.6, 15.6, 0.0, 0.0, 0.0]}, "relaxation_volume_Å3": {"HSE06": 10.5, "DD-r²SCAN": 10.6, "r²SCAN": 11.0}, "relaxation_volume_with_the_Fermi_level_at_the_conduction_band_Å3": {"HSE06": 9.7, "DD-r²SCAN": 10.0, "r²SCAN": 10.1}, "slopes_of_the_formation_energy": {"meV_per_%_of_biaxial_strain": {"(0 0 1)": {"HSE06": -202, "DD-r²SCAN": -209, "r²SCAN": -211}}, "meV_per_%_of_strain_under_uniaxial_stress": {"[1 1 0]": {"HSE06": -107, "DD-r²SCAN": -111, "r²SCAN": -112}}}}, {"charge": 1, "net_spin_μB": 0, "structure_in_HSE06": {"point_group_within_0.04_Å": "-43m", "in_words": "One Cl has 4 Si at 2.33 Å, and lies on a site of C, which in the perfect crystal has 4 neighbours at a mean 1.88 Å. The host's other largest moves are Si by 0.44 Å, Si by 0.44 Å, Si by 0.44 Å and Si by 0.44 Å.", "nearest_atoms_Å": ["Cl 0.00 0.00 0.00", "Si 1.34 -1.34 1.34", "Si -1.34 -1.34 -1.34", "Si 1.34 1.34 -1.34", "Si -1.34 1.34 1.34"]}, "Bader_charges_and_volumes_in_HSE06": "Cl -0.90 e and 18.4 Å³", "elastic_dipole_eV": {"HSE06": [15.6, 15.6, 15.6, 0.0, 0.0, 0.0], "DD-r²SCAN": [15.9, 15.9, 15.9, 0.0, 0.0, 0.0], "r²SCAN": [15.8, 15.8, 15.8, 0.0, 0.0, 0.0]}, "relaxation_volume_Å3": {"HSE06": 10.8, "DD-r²SCAN": 10.9, "r²SCAN": 11.2}, "relaxation_volume_with_the_Fermi_level_at_the_conduction_band_Å3": {"HSE06": 10.4, "DD-r²SCAN": 10.6, "r²SCAN": 10.7}, "slopes_of_the_formation_energy": {"meV_per_%_of_biaxial_strain": {"(0 0 1)": {"HSE06": -207, "DD-r²SCAN": -214, "r²SCAN": -214}}, "meV_per_%_of_strain_under_uniaxial_stress": {"[1 1 0]": {"HSE06": -109, "DD-r²SCAN": -114, "r²SCAN": -114}}}}], "levels": [{"transition": "(+3/+2)", "above_the_valence_band_eV": {"HSE06": 1.49, "DD-r²SCAN": 1.7, "r²SCAN": 1.04}, "growth_of_its_distance_from_the_valence_band_meV_per_GPa": {"HSE06": 1, "DD-r²SCAN": 1, "r²SCAN": 0}, "growth_of_its_distance_from_the_conduction_band_meV_per_GPa": {"HSE06": -3, "DD-r²SCAN": -3, "r²SCAN": -3}}, {"transition": "(+2/+1)", "above_the_valence_band_eV": {"HSE06": 1.88, "DD-r²SCAN": 2.1, "r²SCAN": 1.42}, "growth_of_its_distance_from_the_valence_band_meV_per_GPa": {"HSE06": 1, "DD-r²SCAN": 2, "r²SCAN": 1}, "growth_of_its_distance_from_the_conduction_band_meV_per_GPa": {"HSE06": -4, "DD-r²SCAN": -4, "r²SCAN": -4}}], "agreement_of_the_methods": "Each of the defect's volumes and slopes has 3 methods. Of the 13 that aren't close to zero, they agree on every sign, and their range is a median 4% of the largest size.", "series_in_HSE06": {"hydrostatic_pressure": {"volume_change_%": [-1.5, 0.0, 1.5], "pressure_GPa": [3.59, 0.0, -3.38], "band_gap_eV": [2.214, 2.224, 2.232], "charge_+3": {"change_in_formation_energy_meV": [229, 0, -226], "the_same_at_the_conduction_band_meV": [200, 0, -201], "mean_distance_from_Cl_to_its_4_nearest_Si_Å": [2.273, 2.286, 2.299]}, "charge_+2": {"change_in_formation_energy_meV": [232, 0, -229], "the_same_at_the_conduction_band_meV": [213, 0, -212], "mean_distance_from_Cl_to_its_4_nearest_Si_Å": [2.293, 2.307, 2.32]}, "charge_+1": {"change_in_formation_energy_meV": [236, 0, -233], "the_same_at_the_conduction_band_meV": [227, 0, -225], "mean_distance_from_Cl_to_its_4_nearest_Si_Å": [2.312, 2.326, 2.34]}, "(+3/+2)_above_the_valence_band_eV": [1.496, 1.493, 1.491], "(+2/+1)_above_the_valence_band_eV": [1.884, 1.88, 1.876]}, "biaxial_strain_on_(0 0 1)": {"strain_%": [-2.0, -1.0, 0.0, 1.0, 2.0], "stress_GPa": [-9.89, -4.78, 0.0, 4.47, 8.65], "volume_change_per_unit_strain": 1.33, "band_gap_eV": [2.02, 2.123, 2.224, 2.052, 1.89], "rise_of_the_valence_top_beyond_its_mean_slope_meV": [89, 42, 0, 77, 153], "what_spin–orbit_coupling_would_add_to_that_rise_meV": [-1, -1, 0, -5, -6], "charge_+3": {"change_in_formation_energy_meV": [648, 321, 0, 26, 36], "the_same_at_the_conduction_band_meV": [37, 19, 0, -489, -965], "mean_distance_from_Cl_to_its_4_nearest_Si_Å": [2.264, 2.275, 2.286, 2.298, 2.31]}, "charge_+2": {"change_in_formation_energy_meV": [556, 280, 0, -56, -131], "the_same_at_the_conduction_band_meV": [149, 78, 0, -399, -798], "mean_distance_from_Cl_to_its_4_nearest_Si_Å": [2.283, 2.295, 2.307, 2.318, 2.33]}, "charge_+1": {"change_in_formation_energy_meV": [465, 239, 0, -141, -305], "the_same_at_the_conduction_band_meV": [261, 139, 0, -312, -639], "mean_distance_from_Cl_to_its_4_nearest_Si_Å": [2.3, 2.314, 2.326, 2.338, 2.349]}, "(+3/+2)_above_the_valence_band_eV": [1.402, 1.452, 1.493, 1.411, 1.327], "(+2/+1)_above_the_valence_band_eV": [1.789, 1.84, 1.88, 1.795, 1.706]}, "uniaxial_stress_along_[1 1 0]": {"strain_%": [-1.0, 0.0, 1.0], "stress_GPa": [-5.02, 0.0, 4.76], "volume_change_per_unit_strain": 0.7, "band_gap_eV": [2.122, 2.224, 2.128], "rise_of_the_valence_top_beyond_its_mean_slope_meV": [70, 0, 40], "what_spin–orbit_coupling_would_add_to_that_rise_meV": [-6, 0, -4], "charge_+3": {"change_in_formation_energy_meV": [312, 0, 12], "the_same_at_the_conduction_band_meV": [8, 0, -275], "mean_distance_from_Cl_to_its_4_nearest_Si_Å": [2.28, 2.286, 2.292]}, "charge_+2": {"change_in_formation_energy_meV": [242, 0, -32], "the_same_at_the_conduction_band_meV": [38, 0, -224], "mean_distance_from_Cl_to_its_4_nearest_Si_Å": [2.3, 2.307, 2.313]}, "charge_+1": {"change_in_formation_energy_meV": [171, 0, -79], "the_same_at_the_conduction_band_meV": [70, 0, -174], "mean_distance_from_Cl_to_its_4_nearest_Si_Å": [2.319, 2.326, 2.332]}, "(+3/+2)_above_the_valence_band_eV": [1.423, 1.493, 1.449], "(+2/+1)_above_the_valence_band_eV": [1.81, 1.88, 1.834]}}, "run_times": ["HSE06 relaxation and search for lower states of the perfect supercell, in the DFT code (256 atoms): 32 s on one H200.", "HSE06 relaxation and search for lower states, in the DFT code, 2 runs (256 atoms): 28 to 30 s each on one H200.", "HSE06 relaxations and searches for lower states under strain of the perfect supercell, in the DFT code, 2 runs (256 atoms): 46 to 71 s each on one H200.", "HSE06 relaxations and searches for lower states under strain of the perfect supercell, in the DFT code (256 atoms): 48 s on one H100.", "HSE06 relaxations and searches for lower states under strain, in the DFT code, 2 runs (256 atoms): 147 to 192 s each on one H200.", "HSE06 relaxation and search for lower states, in the DFT code (256 atoms): 32 s on one H100.", "HSE06 relaxations and searches for lower states under strain, in the DFT code (256 atoms): 154 s on one H100.", "DD-r²SCAN relaxation and search for lower states of the perfect supercell, in the DFT code (256 atoms): 35 s on one H200.", "DD-r²SCAN relaxation and search for lower states, in the DFT code, 2 runs (256 atoms): 33 to 43 s each on one H200.", "DD-r²SCAN relaxation and search for lower states, in the DFT code (256 atoms): 37 s on one H100.", "r²SCAN relaxation and search for lower states of the perfect supercell, in the DFT code (256 atoms): 128 s on 8 vCPUs (AMD EPYC).", "r²SCAN relaxation and search for lower states, in the DFT code, 3 runs (256 atoms): 172 to 310 s each on 8 vCPUs (AMD EPYC)."]}